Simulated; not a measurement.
{"series": "Ordered monolayers: O–H* + R–Si(OH)₃ → O–Si(OH)₂R* + H₂O; hydroxylated monoclinic HfO₂(-111), with 2.3 terminal OH and 2.3 bridging OH per nm²; 2.29 molecules per nm²", "what_changes": "the tail", "about": "These values are gathered from the members' own records, and the series may have further members that aren't given here. A pair of members is compared in the methods that have both. The methods disagree on it if two put it in opposite orders, each by more than any stated margin, and it's otherwise too close to tell if one is within that margin. Signs are counted likewise. A percentage is null where the mean size is within the margin. Agreement between methods doesn't show that they're right.", "quantities": [{"quantity": "the energy of the equation, per molecule, in eV", "methods_and_checks": ["Plane-wave PAW DFT in VASP 6.6.1, at 0 K with no vibrations. rev-vdW-DF2 relaxed the structures, and r²SCAN+rVV10, optB88-vdW and BEEF-vdW are single points on those. These calculations missed our marks against measured monolayers, as their changes of work function are off by 69 to 87%, mostly too negative, and their energies are unchecked. A second, harder search of 55 random layers found a packing over 0.1 eV lower for 3 of them, by up to 0.3 eV (16%). It moved their changes of work function, which depend strongly on the packing, by about 0.14 eV (12%) on average, and by up to 1.6 eV."], "members": [{"member": "R = butyl", "note": "Protons moved as it relaxed. In each cell the molecules have given 1 to the face, where by the equation they give none. The values are of the relaxed structure. Protons have made water of 1 of the face's own O in each cell, which stays in the layer. One of the face's O has moved by 1.3 Å under the layer, and the values include that change of the face.", "rev-vdW-DF2": -1.79, "r²SCAN+rVV10": -1.94, "optB88-vdW": -1.98, "BEEF-vdW": -1.41}, {"member": "R = octyl", "note": "Protons moved as it relaxed. In each cell the molecules have given 1 to the face, where by the equation they give none. The values are of the relaxed structure. Protons have made water of 1 of the face's own O in each cell, which stays in the layer. One of the face's O has moved by 1.3 Å under the layer, and the values include that change of the face.", "rev-vdW-DF2": -2.12, "r²SCAN+rVV10": -2.29, "optB88-vdW": -2.46, "BEEF-vdW": -1.65}, {"member": "R = 1H,1H,2H,2H-perfluorodecyl", "note": "Protons moved as it relaxed. In each cell the molecules have given 1 to the face, where by the equation they give none. The values are of the relaxed structure. Protons have made water of 1 of the face's own O in each cell, which stays in the layer. One of the face's O has moved by 1.1 Å under the layer, and the values include that change of the face.", "rev-vdW-DF2": -2.06, "r²SCAN+rVV10": -2.35, "optB88-vdW": -2.59, "BEEF-vdW": -1.77}, {"member": "R = dodecyl", "note": "Protons moved as it relaxed. In each cell the molecules have given 1 to the face, where by the equation they give none. The values are of the relaxed structure. Protons have made water of 1 of the face's own O in each cell, which stays in the layer. One of the face's O has moved by 1.3 Å under the layer, and the values include that change of the face.", "rev-vdW-DF2": -2.47, "r²SCAN+rVV10": -2.63, "optB88-vdW": -2.93, "BEEF-vdW": -1.97}, {"member": "R = octadecyl", "note": "Protons moved as it relaxed. In each cell the molecules have given 1 to the face, where by the equation they give none. The values are of the relaxed structure. Protons have made water of 1 of the face's own O in each cell, which stays in the layer. One of the face's O has moved by 1.3 Å under the layer, and the values include that change of the face.", "rev-vdW-DF2": -3.0, "r²SCAN+rVV10": -3.16, "optB88-vdW": -3.68, "BEEF-vdW": -2.39}], "agreement": {"margin": 0.1, "all methods": {"on_each_member's_sign": {"agree": 5, "disagree": 0}, "on_each_pair's_order": {"agree": 9, "disagree": 0, "too_close_to_tell": 1}}, "r²SCAN+rVV10 against rev-vdW-DF2": {"on_each_member's_sign": {"agree": 5, "disagree": 0}, "on_each_pair's_order": {"agree": 9, "disagree": 0, "too_close_to_tell": 1}, "mean_difference": -0.186, "mean_absolute_difference_as_percent_of_the_mean_size": 8.1, "mean_absolute_difference_in_changes_between_members_as_percent_of_their_mean_size": 10.2}, "optB88-vdW against rev-vdW-DF2": {"on_each_member's_sign": {"agree": 5, "disagree": 0}, "on_each_pair's_order": {"agree": 9, "disagree": 0, "too_close_to_tell": 1}, "mean_difference": -0.44, "mean_absolute_difference_as_percent_of_the_mean_size": 19.2, "mean_absolute_difference_in_changes_between_members_as_percent_of_their_mean_size": 41.3}, "BEEF-vdW against rev-vdW-DF2": {"on_each_member's_sign": {"agree": 5, "disagree": 0}, "on_each_pair's_order": {"agree": 9, "disagree": 0, "too_close_to_tell": 1}, "mean_difference": 0.45, "mean_absolute_difference_as_percent_of_the_mean_size": 19.7, "mean_absolute_difference_in_changes_between_members_as_percent_of_their_mean_size": 26.9}}}, {"quantity": "the change of work function, in eV", "methods_and_checks": ["Plane-wave PAW DFT in VASP 6.6.1, at 0 K with no vibrations. rev-vdW-DF2 relaxed the structures, and r²SCAN+rVV10, optB88-vdW and BEEF-vdW are single points on those. These calculations missed our marks against measured monolayers, as their changes of work function are off by 69 to 87%, mostly too negative, and their energies are unchecked. A second, harder search of 55 random layers found a packing over 0.1 eV lower for 3 of them, by up to 0.3 eV (16%). It moved their changes of work function, which depend strongly on the packing, by about 0.14 eV (12%) on average, and by up to 1.6 eV."], "members": [{"member": "R = butyl", "note": "Protons moved as it relaxed. In each cell the molecules have given 1 to the face, where by the equation they give none. The values are of the relaxed structure. Protons have made water of 1 of the face's own O in each cell, which stays in the layer. One of the face's O has moved by 1.3 Å under the layer, and the values include that change of the face.", "rev-vdW-DF2": -1.3, "r²SCAN+rVV10": -1.28, "optB88-vdW": -1.3, "BEEF-vdW": -1.26}, {"member": "R = octyl", "note": "Protons moved as it relaxed. In each cell the molecules have given 1 to the face, where by the equation they give none. The values are of the relaxed structure. Protons have made water of 1 of the face's own O in each cell, which stays in the layer. One of the face's O has moved by 1.3 Å under the layer, and the values include that change of the face.", "rev-vdW-DF2": -1.33, "r²SCAN+rVV10": -1.32, "optB88-vdW": -1.33, "BEEF-vdW": -1.3}, {"member": "R = 1H,1H,2H,2H-perfluorodecyl", "note": "Protons moved as it relaxed. In each cell the molecules have given 1 to the face, where by the equation they give none. The values are of the relaxed structure. Protons have made water of 1 of the face's own O in each cell, which stays in the layer. One of the face's O has moved by 1.1 Å under the layer, and the values include that change of the face.", "rev-vdW-DF2": -0.27, "r²SCAN+rVV10": -0.26, "optB88-vdW": -0.27, "BEEF-vdW": -0.23}, {"member": "R = dodecyl", "note": "Protons moved as it relaxed. In each cell the molecules have given 1 to the face, where by the equation they give none. The values are of the relaxed structure. Protons have made water of 1 of the face's own O in each cell, which stays in the layer. One of the face's O has moved by 1.3 Å under the layer, and the values include that change of the face.", "rev-vdW-DF2": -1.33, "r²SCAN+rVV10": -1.32, "optB88-vdW": -1.33, "BEEF-vdW": -1.3}, {"member": "R = octadecyl", "note": "Protons moved as it relaxed. In each cell the molecules have given 1 to the face, where by the equation they give none. The values are of the relaxed structure. Protons have made water of 1 of the face's own O in each cell, which stays in the layer. One of the face's O has moved by 1.3 Å under the layer, and the values include that change of the face.", "rev-vdW-DF2": -1.31, "r²SCAN+rVV10": -1.3, "optB88-vdW": -1.31, "BEEF-vdW": -1.28}], "agreement": {"margin": 0.3, "all methods": {"on_each_member's_sign": {"agree": 4, "disagree": 0, "too_close_to_tell": 1}, "on_each_pair's_order": {"agree": 4, "disagree": 0, "too_close_to_tell": 6}}, "r²SCAN+rVV10 against rev-vdW-DF2": {"on_each_member's_sign": {"agree": 4, "disagree": 0, "too_close_to_tell": 1}, "on_each_pair's_order": {"agree": 4, "disagree": 0, "too_close_to_tell": 6}, "mean_difference": 0.012, "mean_absolute_difference_as_percent_of_the_mean_size": 1.1, "mean_absolute_difference_in_changes_between_members_as_percent_of_their_mean_size": 0.9}, "optB88-vdW against rev-vdW-DF2": {"on_each_member's_sign": {"agree": 4, "disagree": 0, "too_close_to_tell": 1}, "on_each_pair's_order": {"agree": 4, "disagree": 0, "too_close_to_tell": 6}, "mean_difference": 0.0, "mean_absolute_difference_as_percent_of_the_mean_size": 0.0, "mean_absolute_difference_in_changes_between_members_as_percent_of_their_mean_size": 0.0}, "BEEF-vdW against rev-vdW-DF2": {"on_each_member's_sign": {"agree": 4, "disagree": 0, "too_close_to_tell": 1}, "on_each_pair's_order": {"agree": 4, "disagree": 0, "too_close_to_tell": 6}, "mean_difference": 0.034, "mean_absolute_difference_as_percent_of_the_mean_size": 3.1, "mean_absolute_difference_in_changes_between_members_as_percent_of_their_mean_size": 1.4}}}]}